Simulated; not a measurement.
{"material": "I4₁/amd BaCu₂O₂(100) on R-3m GeSb₂Te₄(0001)", "family": "junctions of semiconductors and insulators", "design": {"substrate": "GeSb2Te4", "film": "BaCu2O2", "fit": 1}, "method": "One abrupt interface between two stoichiometric slabs in vacuum, at 0 K, with the film strained to the substrate. Indices are on the axes of each space group's standard setting. Each crystal was relaxed beforehand in r²SCAN+rVV10 in VASP. The learned potential PET-MAD ranked its faces and endings, and with D3 chose the arrangement, and but for magnetic metals and some other magnets set the film's thinning and inner displacements and each slab's far face, which DFT holds as they are. r²SCAN+rVV10 in our DFT code (PAW, 480 eV, dipole correction) relaxed up to 6 Å on each side of the interface, and the same atoms of each slab alone, for up to three pairs of endings. The values are those of the pair with the highest work of separation less the cost of its two cuts, which is the potential's less what the bare slabs gain in DFT. Band edges are those of the unstrained bulk crystals in HSE06, plus any spin–orbit shift, lined up by the atoms' potentials in each slab's middle, and followed to the interface along any field there. The spin–orbit shifts of GeSb₂Te₄ are HSE06's own, on that build. They're how far the whole zone's edges move, against the mean potential, when the coupling is turned on. The spin–orbit shifts of BaCu₂O₂ are from r²SCAN in VASP.", "check_against_measurements": {"summary": "The valence offsets were compared with published measurements on 103 pairs, whatever face was measured, and the conduction offsets on 40, many of them derived from measured gaps. They were 0.91 and 0.93 eV off (root mean square). Half of the valence offsets were within 0.38 eV, but 19 missed by over 1 eV, and the worst by 3.9 eV. Sorted afterwards, those with a face that is said to be made neutral by a partly filled plane, or with a warning of a field, did no better than predicting no change, and those with a gap of over 6 eV were about 1.2 eV off. The work and the dipole are unchecked. About a fifth of the library was added after this comparison: most of its magnets, ordered alloys and semimetals, every crystal of over 24 atoms, and those with Pr, Nd or a noble gas.", "properties": {"valence offset": {"bar": "missed, with a mean error in a change of 0.92 eV, against a bar of 0.35 and 1.76 for predicting no change", "least_change_taken_as_resolved": "0.95 eV"}, "conduction offset": {"bar": "missed, with a mean error in a change of 0.70 eV, against a bar of 0.35 and 1.42 for predicting no change", "least_change_taken_as_resolved": "0.95 eV"}}}, "known_limit": "Our DFT code often warns that a k-mesh, which is shifted off Γ, lacks the crystal's symmetry. For 107 bulk crystals with that warning, the HSE06 gaps were within 0.1 eV of VASP's. Its effect on the slabs is untested.", "warnings": ["GeSb₂Te₄ is a small ordered cell, which stands for a crystal whose mixed atoms are usually disordered. Its gap and band edges may differ from a random one's by a few tenths of an eV.", "Nothing tests how far the two crystals would react in time, or whether this interface could be grown. Other faces, endings or oxygen contents can give very different values."], "caution": "Some of these results are doubtful; see the notes after them.", "substrate": {"formula": "GeSb2Te4", "space_group": "R-3m", "lattice_lengths_A": [4.26, 4.26, 41.25], "face": "(0001)", "cells_in_the_ending": 1, "outer_planes_before_relaxing": "Te, Sb at 1.7 Å", "on_the_relaxed_bare_face": "each element's outermost atom lies at a depth of 0.0 Å for Te, 1.7 Å for Sb and 5.4 Å for Ge", "hse06_gap_eV": 0.12, "r2scan_rvv10_gap_without_spin_orbit_coupling_eV": 0.31, "spin_orbit_coupling_included": true, "bare_ionisation_energy_eV": 4.57, "bare_electron_affinity_eV": 4.44}, "film": {"formula": "BaCu2O2", "space_group": "I4_1/amd", "lattice_lengths_A": [5.693, 5.693, 10.027], "face": "(100)", "cells_in_the_ending": 1, "outer_planes_before_relaxing": "Cu, Ba₂Cu₂O₄ at 1.4 Å, Cu₂ at 2.8 Å (the cut goes through a plane of Cu₂, and leaves it partly filled, with Cu)", "on_the_relaxed_bare_face": "each element's outermost atom lies at a depth of 0.0 Å for Cu, 0.3 Å for O and 0.3 Å for Ba", "note": "The lattice lengths are the unstrained crystal's, and the bare levels the strained film's.", "hse06_gap_eV": 2.58, "r2scan_rvv10_gap_without_spin_orbit_coupling_eV": 1.58, "spin_orbit_coupling_included": true, "bare_ionisation_energy_eV": 4.39, "bare_electron_affinity_eV": 1.81}, "fit": "2 cells of BaCu₂O₂(100) on 7 of GeSb₂Te₄(0001), with [011] along [41-50], in 110.0 Å² and 238 atoms; the film is strained by −1.0% and −2.7% in the plane and +2.7% along its normal", "values": {"valence_offset_eV": -0.61, "conduction_offset_eV": 1.85, "work_of_separation_J_per_m2": 0.53, "shortest_distance_across_A": 2.53, "interface_dipole_eV": -0.79, "alignment": "straddling (type I), with the lower conduction edge in GeSb₂Te₄ and the higher valence edge in GeSb₂Te₄"}, "standard_errors": {}, "definitions": {"valence_offset_eV": "The film's valence edge less the substrate's.", "conduction_offset_eV": "The film's conduction edge less the substrate's.", "work_of_separation_J_per_m2": "The energy to part the interface into two relaxed slabs, with the film still strained.", "shortest_distance_across_A": "The shortest distance between an atom of the substrate and one of the film.", "interface_dipole_eV": "How far joining raises the film's levels against the substrate's, from where a common vacuum level puts them."}, "search": ["the learned potential PET-MAD, with D3's dispersion, relaxed 32 placings, and has a work of separation of 0.67 J/m² for this one", "GeSb₂Te₄ ends, before relaxing and in one cell of its face, in Te, Sb at 1.7 Å", "BaCu₂O₂ ends, before relaxing and in one cell of its face, in Cu, Ba₂Cu₂O₄ at 1.4 Å, Cu₂ at 2.8 Å (the cut goes through a plane of Cu₂, and leaves it partly filled, with Cu)"], "other_endings": [], "bonding": "shortest distance across 2.53 Å (Cu–Te, the film's atom first); contacts within 1.17 times their covalent radii and 0.7 Å of both atoms' shortest: Cu–Te 3.6 per nm² at 2.53–3.12 Å, Ba–Te 5.5 per nm² at 3.52–4.04 Å", "structure": {"cell_A": [[-2.13, 11.067, 0.0], [-8.52, -7.378, 0.0], [0.0, 0.0, 60.48]], "symbols": "Te Sb Te Ge Te Sb Te Te Sb Te Ge Te Sb Te Te Sb Te Ge Te Sb Te Te Sb Te Ge Te Sb Te Te Sb Te Ge Te Sb Te Te Sb Te Ge Te Sb Te Te Sb Te Ge Te Sb Te Te Sb Te Ge Te Sb Te Te Sb Te Ge Te Sb Te Te Sb Te Ge Te Sb Te Te Sb Te Ge Te Sb Te Te Sb Te Ge Te Sb Te Te Sb Te Ge Te Sb Te Te Sb Te Ge Te Sb Te Cu Ba Ba Cu Cu O O O O Cu Cu Ba Ba Cu Cu O O O O Cu Cu Ba Ba Cu Cu O O O O Cu Cu Ba Ba Cu Cu O O O O Cu Cu Ba Ba Cu Cu O O O O Cu Cu Ba Ba Cu Cu O O O O Cu Cu Ba Ba Cu Cu O O O O Cu Cu Ba Ba Cu Cu O O O O Cu Cu Ba Ba Cu Cu O O O O Cu Cu Ba Ba Cu Cu O O O O Cu Cu Ba Ba Cu Cu O O O O Cu Cu Ba Ba Cu Cu O O O O Cu Cu Ba Ba Cu Cu O O O O Cu Cu Ba Ba Cu Cu O O O O Cu", "substrate_atoms": 98, "positions_from_the_learned_potential_A": [[-6.39, -1.23, 7.41], [-4.25, -2.46, 9.1], [-6.39, -3.69, 11.11], [-6.39, -1.23, 12.77], [-4.26, -2.46, 14.46], [-4.26, -0.0, 16.47], [-6.39, -1.23, 18.17], [-4.26, -2.46, 21.12], [-6.39, -3.69, 22.82], [-6.39, -1.23, 24.83], [-4.26, -2.46, 26.52], [-4.28, -0.03, 28.18], [-6.43, -1.24, 30.11], [-4.1, -2.63, 32.17], [-8.52, 2.46, 7.41], [-6.38, 1.23, 9.1], [-8.52, 0.0, 11.11], [-8.52, 2.46, 12.77], [-6.39, 1.23, 14.46], [-6.39, 3.69, 16.47], [-8.52, 2.46, 18.17], [-6.39, 1.23, 21.12], [-8.52, 0.0, 22.82], [-8.52, 2.46, 24.83], [-6.39, 1.23, 26.52], [-6.38, 3.71, 28.17], [-8.51, 2.6, 30.15], [-6.38, 1.27, 31.78], [-4.26, 2.46, 7.41], [-2.12, 1.23, 9.1], [-4.26, 0.0, 11.11], [-4.26, 2.46, 12.77], [-2.13, 1.23, 14.46], [-2.13, 3.69, 16.47], [-4.26, 2.46, 18.17], [-2.13, 1.23, 21.12], [-4.26, 0.0, 22.82], [-4.26, 2.46, 24.83], [-2.13, 1.23, 26.52], [-2.1, 3.71, 28.21], [-4.22, 2.44, 30.13], [-2.21, 1.24, 31.94], [-6.39, 6.15, 7.41], [-4.25, 4.92, 9.1], [-6.39, 3.69, 11.11], [-6.39, 6.15, 12.77], [-4.26, 4.92, 14.46], [-4.26, 7.38, 16.47], [-6.39, 6.15, 18.17], [-4.26, 4.92, 21.12], [-6.39, 3.69, 22.82], [-6.39, 6.15, 24.83], [-4.26, 4.92, 26.52], [-4.34, 7.36, 28.27], [-6.37, 6.21, 30.17], [-4.24, 4.88, 31.81], [-8.52, -4.92, 7.41], [-8.51, 4.92, 9.1], [-8.52, -7.38, 11.11], [-8.52, -4.92, 12.77], [-8.52, 4.92, 14.46], [-6.39, -3.69, 16.47], [-8.52, -4.92, 18.17], [-8.52, 4.92, 21.12], [-10.65, 3.69, 22.82], [-8.52, -4.92, 24.83], [-8.52, 4.92, 26.52], [-6.39, -3.69, 28.21], [-8.62, -4.93, 30.25], [-8.68, 4.86, 32.05], [-2.13, 6.15, 7.41], [-8.51, -2.46, 9.1], [-2.13, 3.69, 11.11], [-2.13, 6.15, 12.77], [-8.52, -2.46, 14.46], [-8.52, -0.0, 16.47], [-2.13, 6.15, 18.17], [-8.52, -2.46, 21.12], [-2.13, 3.69, 22.82], [-2.13, 6.15, 24.83], [-8.52, -2.46, 26.52], [-8.44, -0.04, 28.28], [-2.06, 6.15, 30.18], [-8.54, -2.42, 31.95], [-2.13, -1.23, 7.41], [-2.12, 8.61, 9.1], [-4.26, 7.38, 11.11], [-2.13, -1.23, 12.77], [-2.13, 8.61, 14.46], [-0.0, -0.0, 16.47], [-2.13, -1.23, 18.17], [-2.13, 8.61, 21.12], [-4.26, 7.38, 22.82], [-2.13, -1.23, 24.83], [-2.13, 8.61, 26.52], [-0.05, 0.01, 28.24], [-2.18, -1.27, 30.28], [-2.08, 8.72, 31.85], [-9.53, 3.36, 53.07], [-1.94, 7.5, 52.73], [-6.63, 0.02, 52.76], [-5.43, -3.57, 52.61], [-7.53, -5.38, 52.61], [-4.07, 5.67, 52.72], [-8.85, -1.75, 52.6], [-7.86, 5.73, 52.45], [-5.05, -1.82, 52.44], [-8.11, -2.57, 51.2], [-4.53, 6.19, 50.95], [-5.05, -1.8, 49.74], [-3.49, 9.29, 49.73], [-2.15, 5.59, 49.81], [-8.53, 0.06, 49.81], [-7.3, -3.47, 49.8], [-9.73, 3.56, 49.74], [-2.45, 3.79, 49.77], [-1.83, 7.38, 49.83], [-4.76, 6.48, 48.28], [-7.96, -2.74, 48.28], [-1.83, 7.41, 46.82], [-2.38, 3.71, 46.82], [-5.3, -3.67, 46.82], [-7.43, -5.52, 46.82], [-4.01, 5.71, 46.82], [-8.71, -1.97, 46.82], [-7.76, 5.62, 46.83], [-4.98, -1.89, 46.82], [-7.96, -2.74, 45.36], [-9.03, 2.79, 45.36], [-5.03, -1.81, 43.9], [-3.44, 9.24, 43.9], [-2.11, 5.55, 43.9], [-8.5, 0.02, 43.9], [-7.21, -3.51, 43.9], [-9.78, 3.56, 43.9], [-2.43, 3.78, 43.9], [-1.79, 7.33, 43.9], [-9.02, 2.79, 42.44], [-7.96, -2.74, 42.44], [-1.83, 7.41, 40.97], [-6.64, 0.02, 40.98], [-5.3, -3.67, 40.98], [-7.43, -5.52, 40.97], [-4.01, 5.71, 40.98], [-8.71, -1.97, 40.98], [-7.76, 5.62, 40.98], [-4.98, -1.89, 40.97], [-7.95, -2.78, 39.54], [-8.97, 2.75, 39.46], [-5.03, -1.83, 38.05], [-3.43, 9.26, 38.04], [-2.11, 5.54, 38.01], [-8.52, 0.02, 38.04], [-7.24, -3.57, 38.09], [-9.68, 3.54, 38.0], [-2.43, 3.76, 37.88], [-1.81, 7.32, 38.2], [-8.98, 2.73, 36.52], [-8.07, -2.63, 36.75], [-1.9, 7.39, 35.03], [-6.62, -0.09, 35.07], [-5.21, -3.7, 35.21], [-7.35, -5.6, 35.14], [-4.14, 5.76, 34.98], [-8.79, -1.79, 35.37], [-7.69, 5.6, 35.41], [-4.96, -1.91, 35.44], [-9.37, 3.17, 33.83], [-5.27, 7.05, 53.07], [-6.2, 3.81, 52.73], [-2.37, 3.71, 52.76], [-1.17, 0.12, 52.61], [-3.27, -1.69, 52.61], [-8.33, 1.98, 52.72], [-4.59, 1.94, 52.6], [-3.6, 9.42, 52.45], [-0.79, 1.87, 52.44], [-3.85, 1.12, 51.2], [-8.79, 2.51, 50.95], [-0.79, 1.89, 49.74], [-7.75, 5.6, 49.73], [-6.41, 1.9, 49.81], [-4.27, 3.74, 49.81], [-3.04, 0.22, 49.8], [-5.47, 7.25, 49.74], [-6.71, 0.1, 49.77], [-6.09, 3.69, 49.83], [-9.02, 2.79, 48.28], [-3.7, 0.95, 48.28], [-6.09, 3.72, 46.82], [-6.64, 0.02, 46.82], [-1.04, 0.02, 46.82], [-3.17, -1.83, 46.82], [-8.27, 2.02, 46.82], [-4.45, 1.72, 46.82], [-3.5, 9.31, 46.83], [-0.72, 1.8, 46.82], [-3.7, 0.94, 45.36], [-4.77, 6.48, 45.36], [-0.77, 1.88, 43.9], [-7.7, 5.55, 43.9], [-6.37, 1.86, 43.9], [-4.24, 3.71, 43.9], [-2.95, 0.18, 43.9], [-5.52, 7.25, 43.9], [-6.69, 0.09, 43.9], [-6.05, 3.64, 43.9], [-4.76, 6.48, 42.44], [-3.7, 0.95, 42.44], [-6.09, 3.72, 40.97], [-2.38, 3.71, 40.98], [-1.04, 0.02, 40.98], [-3.17, -1.83, 40.97], [-8.27, 2.02, 40.98], [-4.45, 1.72, 40.98], [-3.5, 9.31, 40.98], [-0.72, 1.8, 40.97], [-3.72, 0.95, 39.5], [-4.72, 6.46, 39.48], [-0.75, 1.87, 38.0], [-7.65, 5.5, 38.01], [-6.36, 1.86, 38.04], [-4.23, 3.68, 38.02], [-3.02, 0.18, 38.03], [-5.43, 7.26, 38.03], [-6.72, 0.08, 37.94], [-6.02, 3.61, 38.33], [-4.75, 6.44, 36.54], [-3.85, 1.15, 36.71], [-6.17, 3.73, 34.62], [-2.33, 3.61, 34.95], [-0.95, 0.02, 35.14], [-3.15, -1.86, 35.19], [-8.41, 1.97, 34.97], [-4.55, 2.04, 35.34], [-3.49, 9.35, 35.4], [-0.64, 1.8, 35.33], [-5.08, 6.96, 33.86]], "relaxed_positions_A": [[-6.39, -1.23, 7.41], [-4.25, -2.46, 9.1], [-6.39, -3.69, 11.11], [-6.39, -1.23, 12.77], [-4.26, -2.46, 14.46], [-4.26, 0.0, 16.47], [-6.39, -1.23, 18.17], [-4.26, -2.46, 21.12], [-6.39, -3.69, 22.82], [-6.39, -1.23, 24.83], [-4.26, -2.46, 26.52], [-4.28, -0.04, 28.18], [-6.43, -1.23, 30.13], [-4.1, -2.65, 32.19], [-8.52, 2.46, 7.41], [-6.38, 1.23, 9.1], [-8.52, 0.0, 11.11], [-8.52, 2.46, 12.77], [-6.39, 1.23, 14.46], [-6.39, 3.69, 16.47], [-8.52, 2.46, 18.17], [-6.39, 1.23, 21.12], [-8.52, 0.0, 22.82], [-8.52, 2.46, 24.83], [-6.39, 1.23, 26.52], [-6.38, 3.69, 28.16], [-8.52, 2.58, 30.14], [-6.39, 1.27, 31.77], [-4.26, 2.46, 7.41], [-2.12, 1.23, 9.1], [-4.26, 0.0, 11.11], [-4.26, 2.46, 12.77], [-2.13, 1.23, 14.46], [-2.13, 3.69, 16.47], [-4.26, 2.46, 18.17], [-2.13, 1.23, 21.12], [-4.26, 0.0, 22.82], [-4.26, 2.46, 24.83], [-2.13, 1.23, 26.52], [-2.11, 3.69, 28.2], [-4.21, 2.46, 30.16], [-2.19, 1.22, 31.97], [-6.39, 6.15, 7.41], [-4.25, 4.92, 9.1], [-6.39, 3.69, 11.11], [-6.39, 6.15, 12.77], [-4.26, 4.92, 14.46], [-4.26, 7.38, 16.47], [-6.39, 6.15, 18.17], [-4.26, 4.92, 21.12], [-6.39, 3.69, 22.82], [-6.39, 6.15, 24.83], [-4.26, 4.92, 26.52], [-4.29, 7.36, 28.25], [-6.38, 6.2, 30.21], [-4.25, 4.91, 31.84], [-8.52, -4.92, 7.41], [-8.51, 4.92, 9.1], [-8.52, -7.38, 11.11], [-8.52, -4.92, 12.77], [-8.52, 4.92, 14.46], [-6.39, -3.69, 16.47], [-8.52, -4.92, 18.17], [-8.52, 4.92, 21.12], [-10.65, 3.69, 22.82], [-8.52, -4.92, 24.83], [-8.52, 4.92, 26.52], [-6.4, -3.7, 28.23], [-8.59, -4.92, 30.28], [-8.66, 4.84, 32.07], [-2.13, 6.15, 7.41], [-8.51, -2.46, 9.1], [-2.13, 3.69, 11.11], [-2.13, 6.15, 12.77], [-8.52, -2.46, 14.46], [-8.52, 0.0, 16.47], [-2.13, 6.15, 18.17], [-8.52, -2.46, 21.12], [-2.13, 3.69, 22.82], [-2.13, 6.15, 24.83], [-8.52, -2.46, 26.52], [-8.5, -0.02, 28.24], [-2.06, 6.17, 30.19], [-8.53, -2.45, 31.97], [-2.13, -1.23, 7.41], [-2.12, 8.61, 9.1], [-4.26, 7.38, 11.11], [-2.13, -1.23, 12.77], [-2.13, 8.61, 14.46], [0.0, 0.0, 16.47], [-2.13, -1.23, 18.17], [-2.13, 8.61, 21.12], [-4.26, 7.38, 22.82], [-2.13, -1.23, 24.83], [-2.13, 8.61, 26.52], [-0.04, -0.01, 28.2], [-2.19, -1.27, 30.3], [-2.07, 8.73, 31.88], [-9.51, 3.36, 53.03], [-1.92, 7.5, 52.68], [-6.62, 0.01, 52.71], [-5.42, -3.58, 52.56], [-7.52, -5.38, 52.56], [-4.06, 5.66, 52.67], [-8.84, -1.75, 52.56], [-7.85, 5.73, 52.4], [-5.04, -1.82, 52.39], [-8.09, -2.58, 51.15], [-4.52, 6.19, 50.9], [-5.04, -1.8, 49.69], [-3.47, 9.28, 49.68], [-2.14, 5.58, 49.76], [-8.52, 0.05, 49.76], [-7.29, -3.48, 49.76], [-9.72, 3.56, 49.7], [-2.44, 3.79, 49.73], [-1.82, 7.37, 49.78], [-4.75, 6.47, 48.24], [-7.95, -2.75, 48.23], [-1.82, 7.4, 46.77], [-2.37, 3.7, 46.77], [-5.29, -3.68, 46.77], [-7.42, -5.52, 46.77], [-4.0, 5.71, 46.77], [-8.7, -1.98, 46.77], [-7.75, 5.62, 46.78], [-4.97, -1.9, 46.77], [-7.95, -2.75, 45.32], [-9.02, 2.79, 45.31], [-5.02, -1.82, 43.85], [-3.43, 9.23, 43.85], [-2.1, 5.55, 43.85], [-8.49, 0.01, 43.85], [-7.2, -3.52, 43.85], [-9.77, 3.56, 43.85], [-2.42, 3.77, 43.86], [-1.78, 7.32, 43.85], [-9.01, 2.78, 42.39], [-7.95, -2.75, 42.39], [-1.82, 7.4, 40.93], [-6.63, 0.01, 40.93], [-5.29, -3.68, 40.93], [-7.42, -5.52, 40.93], [-4.0, 5.71, 40.93], [-8.7, -1.98, 40.93], [-7.75, 5.62, 40.93], [-4.97, -1.9, 40.93], [-7.97, -2.77, 39.47], [-8.98, 2.76, 39.44], [-5.03, -1.84, 38.05], [-3.44, 9.27, 38.05], [-2.1, 5.54, 37.97], [-8.5, 0.02, 38.0], [-7.25, -3.56, 38.01], [-9.69, 3.54, 37.96], [-2.4, 3.76, 37.86], [-1.79, 7.33, 38.08], [-8.94, 2.71, 36.52], [-8.04, -2.65, 36.63], [-1.88, 7.42, 35.14], [-6.6, -0.05, 35.1], [-5.23, -3.66, 35.17], [-7.38, -5.54, 35.1], [-4.11, 5.75, 34.96], [-8.77, -1.79, 35.25], [-7.72, 5.66, 35.36], [-4.94, -1.88, 35.35], [-9.43, 3.22, 33.95], [-5.26, 7.05, 53.03], [-6.18, 3.81, 52.68], [-2.36, 3.7, 52.71], [-1.16, 0.11, 52.56], [-3.26, -1.7, 52.56], [-8.32, 1.97, 52.67], [-4.58, 1.93, 52.56], [-3.59, 9.41, 52.4], [-0.78, 1.87, 52.39], [-3.83, 1.11, 51.15], [-8.78, 2.5, 50.9], [-0.78, 1.88, 49.69], [-7.73, 5.59, 49.68], [-6.4, 1.89, 49.76], [-4.26, 3.74, 49.76], [-3.03, 0.21, 49.76], [-5.46, 7.25, 49.7], [-6.7, 0.1, 49.73], [-6.08, 3.68, 49.78], [-9.01, 2.78, 48.24], [-3.69, 0.94, 48.23], [-6.08, 3.71, 46.77], [-6.63, 0.01, 46.77], [-1.03, 0.01, 46.77], [-3.16, -1.83, 46.77], [-8.26, 2.02, 46.77], [-4.44, 1.71, 46.77], [-3.49, 9.31, 46.78], [-0.71, 1.79, 46.77], [-3.69, 0.94, 45.32], [-4.76, 6.48, 45.31], [-0.76, 1.87, 43.85], [-7.69, 5.54, 43.85], [-6.36, 1.86, 43.85], [-4.23, 3.7, 43.85], [-2.94, 0.17, 43.85], [-5.51, 7.25, 43.85], [-6.68, 0.08, 43.86], [-6.04, 3.63, 43.85], [-4.75, 6.47, 42.39], [-3.69, 0.94, 42.39], [-6.08, 3.71, 40.93], [-2.37, 3.7, 40.93], [-1.03, 0.01, 40.93], [-3.16, -1.83, 40.93], [-8.26, 2.02, 40.93], [-4.44, 1.71, 40.93], [-3.49, 9.31, 40.93], [-0.71, 1.79, 40.93], [-3.72, 0.95, 39.45], [-4.73, 6.48, 39.46], [-0.74, 1.86, 38.0], [-7.67, 5.53, 38.03], [-6.34, 1.86, 37.99], [-4.21, 3.67, 37.96], [-3.01, 0.17, 37.98], [-5.44, 7.26, 37.99], [-6.69, 0.08, 37.94], [-6.01, 3.63, 38.15], [-4.72, 6.41, 36.55], [-3.84, 1.14, 36.66], [-6.17, 3.75, 34.75], [-2.34, 3.65, 35.01], [-0.97, 0.06, 35.07], [-3.14, -1.79, 35.14], [-8.36, 1.99, 34.94], [-4.56, 2.0, 35.27], [-3.49, 9.4, 35.3], [-0.66, 1.83, 35.25], [-5.11, 7.01, 33.98]], "largest_force_eV_per_A": 0.03}, "notes_on_the_results": {"warnings": ["Spin–orbit coupling may close or invert GeSb₂Te₄'s gap, so its edges may be out by a few tenths of an eV.", "BaCu₂O₂'s bare levels, and so the dipole, are those of its partly filled plane, and may be far from a real surface's. So may the line-up, where the crystals hardly bond.", "Alone, the slab of BaCu₂O₂ has rearranged, moving an atom of Cu by 1.4 Å. Its bare levels are that slab's, and the work is measured against it.", "The comparison with measurements had no search of the whole zone, and took every spin–orbit shift from r²SCAN, so it doesn't test how the edges of GeSb₂Te₄ are found here."]}, "run_times": ["structure search with the learned potential PET-MAD and D3 (238 atoms): 366 s on 16 vCPUs (AMD EPYC).", "r²SCAN+rVV10 potentials and edges of a bulk crystal in our DFT code, 2 runs (7 to 10 atoms): 6 to 18 s each on 16 vCPUs (AMD EPYC, Intel Xeon).", "HSE06 band edges of a bulk crystal in our DFT code, 2 runs (7 to 10 atoms): 7 to 31 s each on 16 vCPUs (AMD EPYC).", "r²SCAN+rVV10 relaxation of a slab in our DFT code, 3 runs (98 to 238 atoms): 43 to 1,743 s each on 16 vCPUs (AMD EPYC).", "r²SCAN+rVV10 single point of a slab in our DFT code, 3 runs (98 to 238 atoms): 33 to 666 s each on 16 vCPUs (AMD EPYC).", "HSE06 band edges of GeSb₂Te₄, at listed points and over the zone, in our DFT code (7 atoms): 35 s on 16 vCPUs (Intel Xeon).", "HSE06 band edges of GeSb₂Te₄ over the zone, without and with spin–orbit coupling, each started from r²SCAN, in our DFT code (7 atoms): 131 s on 16 vCPUs (Intel Xeon).", "HSE06 band edges of BaCu₂O₂, at listed points and over the zone, in our DFT code (10 atoms): 18 s on 16 vCPUs (AMD EPYC)."]}